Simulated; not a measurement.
{"material": "P4₂/mnm SnO₂(101) on R-3c Ba₃W₂O₉(11-20)", "family": "junctions of semiconductors and insulators", "design": {"substrate": "Ba3W2O9", "film": "SnO2", "fit": 1}, "method": "One abrupt interface between two stoichiometric slabs in vacuum, at 0 K, with the film strained to the substrate. Indices are on the axes of each space group's standard setting. Each crystal was relaxed beforehand in r²SCAN+rVV10 in VASP. The learned potential PET-MAD ranked its faces and endings, and with D3 chose the arrangement, and but for magnetic metals and some other magnets set the film's thinning and inner displacements and each slab's far face, which DFT holds as they are. r²SCAN+rVV10 in our DFT code (PAW, 480 eV, dipole correction) relaxed up to 6 Å on each side of the interface, and the same atoms of each slab alone, for up to three pairs of endings. The values are those of the pair with the highest work of separation less the cost of its two cuts, which is the potential's less what the bare slabs gain in DFT. Band edges are those of the unstrained bulk crystals in HSE06, plus any spin–orbit shift from r²SCAN in VASP, lined up by the atoms' potentials in each slab's middle, and followed to the interface along any field there.", "check_against_measurements": {"summary": "The valence offsets were compared with published measurements on 103 pairs, whatever face was measured, and the conduction offsets on 40, many of them derived from measured gaps. They were 0.91 and 0.93 eV off (root mean square). Half of the valence offsets were within 0.38 eV, but 19 missed by over 1 eV, and the worst by 3.9 eV. Sorted afterwards, those with a face that is said to be made neutral by a partly filled plane, or with a warning of a field, did no better than predicting no change, and those with a gap of over 6 eV were about 1.2 eV off. The work and the dipole are unchecked. About a fifth of the library was added after this comparison: most of its magnets, ordered alloys and semimetals, every crystal of over 24 atoms, and those with Pr, Nd or a noble gas.", "properties": {"valence offset": {"bar": "missed, with a mean error in a change of 0.92 eV, against a bar of 0.35 and 1.76 for predicting no change", "least_change_taken_as_resolved": "0.95 eV"}, "conduction offset": {"bar": "missed, with a mean error in a change of 0.70 eV, against a bar of 0.35 and 1.42 for predicting no change", "least_change_taken_as_resolved": "0.95 eV"}}}, "warnings": ["Only those faces of Ba₃W₂O₉ that have small cells were tried, so it may have one of lower energy.", "Nothing tests how far the two crystals would react in time, or whether this interface could be grown. Other faces, endings or oxygen contents can give very different values."], "substrate": {"formula": "Ba3W2O9", "space_group": "R-3c", "lattice_lengths_A": [10.1, 10.1, 13.839], "face": "(11-20)", "cells_in_the_ending": 1, "outer_planes_before_relaxing": "Ba₃O₃, O₆ at 0.9 Å, W₄ at 1.7 Å, O₆ at 2.5 Å", "on_the_relaxed_bare_face": "each element's outermost atom lies at a depth of 0.0 Å for O, 0.2 Å for Ba and 1.5 Å for W", "hse06_gap_eV": 4.92, "r2scan_rvv10_gap_without_spin_orbit_coupling_eV": 3.89, "spin_orbit_coupling_included": true, "bare_ionisation_energy_eV": 5.4, "bare_electron_affinity_eV": 0.48}, "film": {"formula": "SnO2", "space_group": "P4_2/mnm", "lattice_lengths_A": [4.752, 4.752, 3.205], "face": "(101)", "cells_in_the_ending": 1, "outer_planes_before_relaxing": "O₂, Sn₂ at 0.8 Å, O₂ at 1.6 Å, O₂ at 2.7 Å", "on_the_relaxed_bare_face": "each element's outermost atom lies at a depth of 0.0 Å for O and 0.9 Å for Sn", "note": "The lattice lengths are the unstrained crystal's, and the bare levels the strained film's.", "hse06_gap_eV": 2.85, "r2scan_rvv10_gap_without_spin_orbit_coupling_eV": 1.75, "spin_orbit_coupling_included": true, "bare_ionisation_energy_eV": 8.75, "bare_electron_affinity_eV": 5.9}, "fit": "3 cells of SnO₂(101) on 1 of Ba₃W₂O₉(11-20), with [1-1-1] along [1-10-1], in 80.7 Å² and 238 atoms; the film is strained by +1.7% and −2.9% in the plane and +0.6% along its normal", "values": {"valence_offset_eV": -0.45, "conduction_offset_eV": -2.52, "work_of_separation_J_per_m2": 0.94, "shortest_distance_across_A": 2.19, "interface_dipole_eV": 2.91, "alignment": "staggered (type II), with the lower conduction edge in SnO₂ and the higher valence edge in Ba₃W₂O₉"}, "standard_errors": {}, "definitions": {"valence_offset_eV": "The film's valence edge less the substrate's.", "conduction_offset_eV": "The film's conduction edge less the substrate's.", "work_of_separation_J_per_m2": "The energy to part the interface into two relaxed slabs, with the film still strained.", "shortest_distance_across_A": "The shortest distance between an atom of the substrate and one of the film.", "interface_dipole_eV": "How far joining raises the film's levels against the substrate's, from where a common vacuum level puts them."}, "search": ["the learned potential PET-MAD, with D3's dispersion, relaxed 32 placings, and has a work of separation of 0.93 J/m² for this one", "Ba₃W₂O₉ ends, before relaxing and in one cell of its face, in Ba₃O₃, O₆ at 0.9 Å, W₄ at 1.7 Å, O₆ at 2.5 Å", "SnO₂ ends, before relaxing and in one cell of its face, in O₂, Sn₂ at 0.8 Å, O₂ at 1.6 Å, O₂ at 2.7 Å"], "other_endings": [], "bonding": "shortest distance across 2.19 Å (Sn–O, the film's atom first); contacts within 1.17 times their covalent radii and 0.7 Å of both atoms' shortest: Sn–O 3.7 per nm² at 2.19–2.31 Å, O–Ba 7.4 per nm² at 2.55–2.84 Å", "structure": {"cell_A": [[7.435, 0.0, 0.0], [1.151, 10.854, 0.0], [0.0, 0.0, 51.2]], "symbols": "Ba Ba Ba O O O O O O O O O W W W W O O O O O O O O O Ba Ba Ba Ba Ba Ba O O O O O O O O O W W W W O O O O O O O O O Ba Ba Ba Ba Ba Ba O O O O O O O O O W W W W O O O O O O O O O Ba Ba Ba Ba Ba Ba O O O O O O O O O W W W W O O O O O O O O O Ba Ba Ba O O Sn Sn O O O O Sn Sn O O O O Sn Sn O O O O Sn Sn O O O O Sn Sn O O O O Sn Sn O O O O Sn Sn O O O O Sn Sn O O O O Sn Sn O O O O Sn Sn O O O O Sn Sn O O O O Sn Sn O O O O Sn Sn O O O O Sn Sn O O O O Sn Sn O O O O Sn Sn O O O O Sn Sn O O O O Sn Sn O O O O Sn Sn O O O O Sn Sn O O O O Sn Sn O O", "substrate_atoms": 112, "positions_from_the_learned_potential_A": [[2.15, 2.72, 6.91], [7.84, 9.9, 6.89], [5.05, 6.38, 6.89], [7.26, 4.43, 6.73], [4.46, 1.0, 6.73], [2.72, 8.14, 6.83], [7.63, 7.28, 7.48], [5.26, 9.0, 7.48], [2.52, 5.45, 7.49], [2.93, 10.83, 7.49], [4.83, 3.54, 7.69], [6.9, 1.89, 7.68], [6.76, 3.84, 8.33], [1.82, 6.96, 8.21], [4.97, 1.58, 8.33], [3.63, 9.32, 8.22], [3.74, 7.34, 8.99], [1.71, 8.93, 8.99], [6.16, 5.36, 9.16], [5.58, 0.06, 9.16], [0.94, 3.58, 9.16], [3.36, 1.84, 9.17], [5.87, 2.71, 9.86], [1.37, 6.41, 9.89], [4.08, 9.87, 9.89], [0.67, 0.91, 10.02], [3.62, 4.52, 10.02], [6.44, 8.14, 10.06], [2.72, 8.14, 11.66], [7.32, 4.5, 11.71], [4.41, 0.92, 11.71], [7.84, 9.89, 11.74], [5.04, 6.39, 11.74], [2.15, 2.71, 11.9], [7.08, 1.84, 12.55], [4.65, 3.59, 12.55], [1.87, 0.07, 12.57], [2.42, 5.35, 12.57], [5.44, 8.93, 12.64], [7.44, 7.35, 12.64], [7.35, 9.29, 13.38], [1.24, 1.56, 13.38], [5.53, 6.99, 13.38], [3.06, 3.86, 13.38], [3.15, 1.92, 14.12], [1.15, 3.51, 14.12], [6.71, 10.78, 14.19], [6.17, 5.5, 14.19], [1.5, 9.02, 14.21], [3.94, 7.26, 14.21], [6.44, 8.14, 14.85], [0.75, 0.96, 15.02], [3.54, 4.46, 15.02], [1.27, 6.35, 15.05], [4.18, 9.93, 15.05], [5.86, 2.71, 15.09], [2.15, 2.71, 16.71], [7.89, 9.93, 16.76], [4.99, 6.35, 16.76], [7.26, 4.46, 16.79], [4.47, 0.96, 16.79], [2.72, 8.14, 16.95], [7.66, 7.26, 17.6], [5.22, 9.02, 17.6], [2.45, 5.5, 17.62], [2.99, 10.78, 17.62], [4.86, 3.51, 17.69], [6.87, 1.92, 17.69], [6.77, 3.86, 18.43], [1.81, 6.99, 18.43], [4.96, 1.56, 18.43], [3.63, 9.29, 18.43], [3.72, 7.35, 19.17], [1.72, 8.93, 19.17], [6.14, 5.35, 19.24], [5.59, 0.07, 19.24], [0.93, 3.59, 19.26], [3.36, 1.84, 19.26], [5.86, 2.71, 19.9], [1.33, 6.39, 20.07], [4.12, 9.89, 20.07], [0.69, 0.92, 20.1], [3.6, 4.5, 20.1], [6.44, 8.14, 20.14], [2.7, 8.13, 21.75], [7.35, 4.47, 21.8], [4.39, 0.94, 21.8], [7.74, 9.93, 21.84], [5.03, 6.43, 21.8], [2.1, 2.74, 21.99], [7.11, 1.83, 22.77], [4.61, 3.64, 22.59], [1.85, 0.12, 22.66], [2.43, 5.36, 22.67], [5.44, 8.9, 22.86], [7.41, 7.39, 22.78], [7.35, 9.34, 23.52], [1.31, 1.61, 23.55], [5.52, 6.94, 23.46], [3.06, 3.88, 23.53], [3.23, 1.94, 24.04], [1.19, 3.54, 24.16], [6.65, 10.83, 24.23], [6.24, 5.41, 24.06], [1.58, 9.03, 24.09], [3.91, 7.21, 24.2], [6.55, 8.14, 25.17], [0.97, 1.05, 25.29], [3.65, 4.45, 25.18], [1.23, 6.38, 24.97], [4.06, 9.82, 24.96], [5.8, 2.67, 24.99], [7.39, 2.98, 44.47], [4.76, 4.35, 44.47], [0.19, 1.2, 43.57], [6.54, 4.52, 43.57], [5.86, 6.45, 42.85], [1.02, 5.04, 42.85], [5.92, 4.08, 41.69], [0.48, 1.91, 41.69], [6.02, 2.19, 40.94], [5.21, 5.86, 40.94], [1.61, 3.97, 40.1], [7.04, 6.13, 40.1], [4.51, 5.19, 39.1], [6.52, 3.02, 39.1], [4.64, 3.33, 38.27], [0.92, 3.32, 38.27], [7.64, 5.08, 37.44], [2.77, 3.63, 37.43], [7.65, 2.7, 36.42], [5.09, 4.15, 36.43], [0.35, 0.84, 35.59], [6.93, 4.46, 35.59], [6.21, 6.21, 34.76], [1.34, 4.76, 34.76], [6.22, 3.83, 33.75], [0.8, 1.67, 33.75], [6.36, 1.97, 32.92], [5.5, 5.59, 32.92], [1.92, 3.72, 32.09], [7.34, 5.89, 32.09], [4.84, 4.94, 31.07], [6.81, 2.76, 31.07], [4.93, 3.1, 30.25], [1.23, 3.03, 30.25], [7.9, 4.81, 29.6], [5.93, 7.0, 29.37], [0.55, 2.45, 28.35], [5.37, 3.8, 28.3], [3.38, 4.1, 27.46], [7.26, 4.37, 27.78], [6.5, 5.84, 26.73], [1.55, 4.57, 26.84], [2.82, 6.59, 44.47], [7.62, 7.97, 44.47], [3.06, 4.82, 43.57], [1.97, 8.14, 43.57], [1.29, 10.07, 42.85], [3.89, 8.66, 42.85], [1.34, 7.7, 41.69], [3.34, 5.53, 41.69], [1.45, 5.81, 40.94], [8.07, 9.48, 40.94], [4.47, 7.58, 40.1], [2.46, 9.75, 40.1], [7.37, 8.81, 39.1], [1.95, 6.64, 39.1], [7.5, 6.94, 38.27], [3.79, 6.94, 38.27], [3.06, 8.69, 37.44], [5.63, 7.24, 37.43], [3.08, 6.32, 36.42], [7.95, 7.77, 36.43], [3.21, 4.46, 35.59], [2.36, 8.07, 35.59], [1.63, 9.83, 34.76], [4.2, 8.38, 34.76], [1.65, 7.45, 33.75], [3.66, 5.28, 33.75], [1.78, 5.59, 32.92], [8.36, 9.2, 32.92], [4.78, 7.34, 32.09], [2.77, 9.51, 32.09], [7.7, 8.56, 31.07], [2.24, 6.38, 31.06], [7.78, 6.72, 30.25], [4.11, 6.65, 30.24], [3.33, 8.43, 29.6], [1.37, 10.62, 29.4], [3.39, 6.04, 28.35], [0.79, 7.41, 28.28], [6.27, 7.75, 27.37], [2.68, 7.97, 27.8], [1.93, 9.48, 26.75], [4.4, 8.16, 26.85], [5.68, 10.21, 44.47], [1.9, 0.73, 44.47], [5.92, 8.44, 43.57], [3.68, 0.91, 43.57], [3.0, 2.84, 42.85], [5.6, 1.42, 42.85], [3.06, 0.46, 41.69], [6.21, 9.15, 41.69], [4.31, 9.43, 40.94], [2.35, 2.24, 40.94], [6.18, 0.35, 40.1], [4.18, 2.51, 40.1], [1.65, 1.57, 39.1], [4.81, 10.26, 39.1], [2.93, 10.56, 38.27], [6.65, 10.56, 38.27], [4.77, 1.46, 37.44], [7.34, 0.01, 37.43], [5.94, 9.94, 36.42], [2.23, 0.53, 36.43], [6.07, 8.07, 35.59], [4.07, 0.84, 35.59], [3.34, 2.59, 34.76], [5.91, 1.14, 34.76], [3.36, 0.22, 33.75], [6.52, 8.9, 33.75], [4.64, 9.21, 32.92], [2.64, 1.97, 32.92], [6.49, 0.1, 32.09], [4.48, 2.27, 32.09], [1.97, 1.32, 31.08], [5.11, 10.0, 31.06], [3.23, 10.34, 30.26], [6.97, 10.26, 30.24], [5.05, 1.19, 29.59], [3.07, 3.37, 29.4], [6.27, 9.67, 28.33], [2.52, 0.19, 28.31], [0.57, 0.52, 27.45], [4.43, 0.72, 27.77], [3.67, 2.23, 26.74], [6.17, 0.95, 26.85]], "relaxed_positions_A": [[2.15, 2.72, 6.91], [7.84, 9.9, 6.89], [5.05, 6.38, 6.89], [7.26, 4.43, 6.73], [4.46, 1.0, 6.73], [2.72, 8.14, 6.83], [7.63, 7.28, 7.48], [5.26, 9.0, 7.48], [2.52, 5.45, 7.49], [2.93, 10.83, 7.49], [4.83, 3.54, 7.69], [6.9, 1.89, 7.68], [6.76, 3.84, 8.33], [1.82, 6.96, 8.21], [4.97, 1.58, 8.33], [3.63, 9.32, 8.22], [3.74, 7.34, 8.99], [1.71, 8.93, 8.99], [6.16, 5.36, 9.16], [5.58, 0.06, 9.16], [0.94, 3.58, 9.16], [3.36, 1.84, 9.17], [5.87, 2.71, 9.86], [1.37, 6.41, 9.89], [4.08, 9.87, 9.89], [0.67, 0.91, 10.02], [3.62, 4.52, 10.02], [6.44, 8.14, 10.06], [2.72, 8.14, 11.66], [7.32, 4.5, 11.71], [4.41, 0.92, 11.71], [7.84, 9.89, 11.74], [5.04, 6.39, 11.74], [2.15, 2.71, 11.9], [7.08, 1.84, 12.55], [4.65, 3.59, 12.55], [1.87, 0.07, 12.57], [2.42, 5.35, 12.57], [5.44, 8.93, 12.64], [7.44, 7.35, 12.64], [7.35, 9.29, 13.38], [1.24, 1.56, 13.38], [5.53, 6.99, 13.38], [3.06, 3.86, 13.38], [3.15, 1.92, 14.12], [1.15, 3.51, 14.12], [6.71, 10.78, 14.19], [6.17, 5.5, 14.19], [1.5, 9.02, 14.21], [3.94, 7.26, 14.21], [6.44, 8.14, 14.85], [0.75, 0.96, 15.02], [3.54, 4.46, 15.02], [1.27, 6.35, 15.05], [4.18, 9.93, 15.05], [5.86, 2.71, 15.09], [2.15, 2.71, 16.71], [7.89, 9.93, 16.76], [4.99, 6.35, 16.76], [7.26, 4.46, 16.79], [4.47, 0.96, 16.79], [2.72, 8.14, 16.95], [7.66, 7.26, 17.6], [5.22, 9.02, 17.6], [2.45, 5.5, 17.62], [2.99, 10.78, 17.62], [4.86, 3.51, 17.69], [6.87, 1.92, 17.69], [6.77, 3.86, 18.43], [1.81, 6.99, 18.43], [4.96, 1.56, 18.43], [3.63, 9.29, 18.43], [3.72, 7.35, 19.17], [1.72, 8.93, 19.17], [6.14, 5.35, 19.24], [5.59, 0.07, 19.24], [0.93, 3.59, 19.26], [3.36, 1.84, 19.26], [5.86, 2.71, 19.9], [1.33, 6.39, 20.07], [4.12, 9.89, 20.07], [0.69, 0.92, 20.1], [3.6, 4.5, 20.1], [6.44, 8.14, 20.14], [2.7, 8.13, 21.74], [7.34, 4.46, 21.78], [4.39, 0.93, 21.79], [7.75, 9.93, 21.85], [5.02, 6.41, 21.8], [2.11, 2.74, 21.99], [7.12, 1.83, 22.76], [4.6, 3.63, 22.6], [1.85, 0.12, 22.67], [2.43, 5.36, 22.67], [5.44, 8.89, 22.87], [7.4, 7.39, 22.79], [7.36, 9.34, 23.52], [1.31, 1.61, 23.55], [5.51, 6.93, 23.45], [3.06, 3.89, 23.53], [3.23, 1.94, 24.06], [1.19, 3.54, 24.17], [6.66, 10.83, 24.24], [6.24, 5.41, 24.07], [1.58, 9.02, 24.1], [3.92, 7.2, 24.21], [6.56, 8.14, 25.2], [0.96, 1.04, 25.29], [3.65, 4.46, 25.18], [1.23, 6.36, 24.96], [4.06, 9.82, 24.96], [5.8, 2.66, 24.96], [7.39, 2.98, 44.46], [4.76, 4.36, 44.46], [0.19, 1.21, 43.56], [6.54, 4.53, 43.56], [5.86, 6.46, 42.84], [1.02, 5.05, 42.84], [5.91, 4.09, 41.68], [0.48, 1.92, 41.68], [6.02, 2.2, 40.93], [5.2, 5.87, 40.93], [1.6, 3.98, 40.09], [7.03, 6.14, 40.09], [4.51, 5.2, 39.09], [6.52, 3.03, 39.09], [4.64, 3.33, 38.26], [0.92, 3.33, 38.26], [7.63, 5.09, 37.43], [2.76, 3.64, 37.42], [7.65, 2.71, 36.41], [5.09, 4.16, 36.42], [0.35, 0.85, 35.58], [6.93, 4.46, 35.58], [6.2, 6.22, 34.75], [1.33, 4.77, 34.75], [6.22, 3.84, 33.74], [0.79, 1.67, 33.74], [6.35, 1.98, 32.91], [5.5, 5.6, 32.91], [1.91, 3.73, 32.08], [7.34, 5.9, 32.08], [4.83, 4.95, 31.07], [6.82, 2.77, 31.06], [4.93, 3.11, 30.24], [1.23, 3.04, 30.24], [7.9, 4.82, 29.58], [5.93, 7.01, 29.36], [0.56, 2.45, 28.34], [5.37, 3.81, 28.31], [3.39, 4.11, 27.45], [7.26, 4.36, 27.78], [6.51, 5.83, 26.73], [1.56, 4.57, 26.85], [2.82, 6.6, 44.46], [7.62, 7.97, 44.46], [3.05, 4.83, 43.56], [1.96, 8.15, 43.56], [1.28, 10.08, 42.84], [3.88, 8.67, 42.84], [1.34, 7.71, 41.68], [3.34, 5.54, 41.68], [1.45, 5.82, 40.93], [8.07, 9.49, 40.93], [4.47, 7.59, 40.09], [2.46, 9.76, 40.09], [7.37, 8.82, 39.09], [1.94, 6.65, 39.09], [7.5, 6.95, 38.26], [3.78, 6.95, 38.26], [3.06, 8.7, 37.43], [5.62, 7.25, 37.42], [3.08, 6.33, 36.41], [7.95, 7.78, 36.42], [3.21, 4.47, 35.58], [2.35, 8.08, 35.58], [1.63, 9.83, 34.75], [4.19, 8.38, 34.75], [1.65, 7.46, 33.74], [3.66, 5.29, 33.74], [1.78, 5.6, 32.91], [8.36, 9.21, 32.91], [4.77, 7.35, 32.08], [2.76, 9.52, 32.08], [7.69, 8.56, 31.06], [2.24, 6.39, 31.05], [7.78, 6.73, 30.23], [4.11, 6.66, 30.23], [3.32, 8.44, 29.59], [1.36, 10.63, 29.39], [3.39, 6.04, 28.35], [0.79, 7.42, 28.28], [6.28, 7.75, 27.34], [2.68, 7.97, 27.79], [1.95, 9.49, 26.76], [4.4, 8.15, 26.86], [5.68, 10.22, 44.46], [1.89, 0.74, 44.46], [5.91, 8.45, 43.56], [3.68, 0.91, 43.56], [3.0, 2.84, 42.84], [5.59, 1.43, 42.84], [3.05, 0.47, 41.68], [6.2, 9.15, 41.68], [4.31, 9.44, 40.93], [2.34, 2.25, 40.93], [6.18, 0.36, 40.09], [4.17, 2.52, 40.09], [1.64, 1.58, 39.09], [4.8, 10.27, 39.09], [2.93, 10.57, 38.26], [6.64, 10.57, 38.26], [4.77, 1.47, 37.43], [7.34, 0.02, 37.42], [5.94, 9.95, 36.41], [2.22, 0.54, 36.42], [6.07, 8.08, 35.58], [4.06, 0.85, 35.58], [3.34, 2.6, 34.75], [5.91, 1.15, 34.75], [3.36, 0.23, 33.74], [6.52, 8.91, 33.74], [4.64, 9.21, 32.91], [2.63, 1.98, 32.91], [6.48, 0.11, 32.08], [4.48, 2.28, 32.08], [1.96, 1.33, 31.07], [5.11, 10.01, 31.06], [3.23, 10.35, 30.24], [6.97, 10.27, 30.23], [5.05, 1.2, 29.58], [3.07, 3.37, 29.4], [6.28, 9.67, 28.32], [2.53, 0.21, 28.31], [0.57, 0.53, 27.44], [4.43, 0.72, 27.76], [3.69, 2.24, 26.75], [6.17, 0.97, 26.85]], "largest_force_eV_per_A": 0.021}, "run_times": ["structure search with the learned potential PET-MAD and D3 (238 atoms): 652 s on 16 vCPUs (AMD EPYC).", "r²SCAN+rVV10 potentials and edges of a bulk crystal in our DFT code, 2 runs (6 to 28 atoms): 6 to 11 s each on 16 vCPUs (Intel Xeon).", "HSE06 band edges of a bulk crystal in our DFT code (28 atoms): 9 s on 60 vCPUs (AMD EPYC).", "HSE06 band edges of a bulk crystal in our DFT code (6 atoms): 5 s on 16 vCPUs (AMD EPYC).", "r²SCAN+rVV10 relaxation of a slab in our DFT code, 3 runs (112 to 238 atoms): 94 to 643 s each on 16 vCPUs (AMD EPYC).", "r²SCAN+rVV10 single point of a slab in our DFT code, 3 runs (112 to 238 atoms): 86 to 332 s each on 16 vCPUs (AMD EPYC)."]}